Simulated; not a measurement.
{"formula": "GeTa2O6", "space_group": "Cc", "property": "band gap", "method": {"name": "HSE06, without phonons or spin–orbit coupling, but for the values that name the coupling", "program": "dft", "known_error": "In our tests on 25 oxides of early transition metals to which it gave 2 to 4 eV, HSE06 missed the measured gap, mostly an edge of absorption, by 0.4 eV on average, and was usually too wide."}, "notes": ["HSE06's band edges were sought on its k-mesh, at points where the ground state's bands lie at or near their edges, and where its own levels pointed to a narrower gap. So a place that symmetry doesn't fix is usually taken from those bands, and is only rough.", "The change that spin–orbit coupling makes to the gap is from HSE06 made self-consistent with it.", "Coordinates of k are in the reciprocal axes of the conventional cell."], "structure": {"cell": {"a": 16.899, "b": 4.856, "c": 5.547, "beta": 90.03}, "sites": [["Ge", "4a", 0, 0.1913, 0], ["Ta", "4a", 0.1637, 0.2474, 0.3717], ["Ta", "4a", 0.3269, 0.2544, 0.034], ["O", "4a", 0.0618, 0.0776, 0.299], ["O", "4a", 0.1348, 0.4577, 0.6353], ["O", "4a", 0.2104, 0.0628, 0.0494], ["O", "4a", 0.2739, 0.4359, 0.3448], ["O", "4a", 0.3503, 0.0441, 0.7606], ["O", "4a", 0.4235, 0.4245, 0.0806]], "relaxed_in": "r²SCAN", "starting_structure": "a guess, made by putting other elements into another crystal's structure, and relaxing or resizing it with learned potentials"}, "values": {"band_gap_eV": 3.33, "gap_type": "indirect, but nearly direct", "valence_top_at": "zone-boundary point k = (1, 0, 0)", "conduction_bottom_at": "near k = (1, 0.22, −0.12)", "least_direct_gap_eV": 3.35, "least_direct_gap_at": "near k = (1, 0.11, 0)", "band_gap_with_spin_orbit_eV": 3.28, "gap_type_with_spin_orbit": "direct, or nearly so", "least_direct_gap_with_spin_orbit_eV": 3.28}, "ground_state": {"method": "r²SCAN", "program": "dft", "energy_above_hull_meV_per_atom": 18, "band_gap_eV": 2.66, "band_gap_with_spin_orbit_eV": 2.61, "magnetic_order": "none"}, "run_times": {"this_property": ["HSE06 single point with band energies, 2 runs (18 atoms, bands at 4 k-points): 59 s (25 k-points) and 96 s (36 k-points) on 16 vCPUs.", "HSE06+SOC single point with band energies (18 atoms, 25 k-points, bands at 4 k-points): 15 min on 16 vCPUs (Intel Xeon).", "Together these used 4.7 vCPU-hours."]}}